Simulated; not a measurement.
{"material": "Fd-3m Si(100) on I4₁/amd NbBO₄(110)", "family": "junctions of semiconductors and insulators", "design": {"substrate": "NbBO4", "film": "Si", "fit": 1}, "method": "One abrupt interface between two stoichiometric slabs in vacuum, at 0 K, with the film strained to the substrate. Indices are on the axes of each space group's standard setting. Each crystal was relaxed beforehand in r²SCAN+rVV10 in VASP. The learned potential PET-MAD ranked its faces and endings, and with D3 chose the arrangement, and but for magnetic metals and some other magnets set the film's thinning and inner displacements and each slab's far face, which DFT holds as they are. r²SCAN+rVV10 in our DFT code (PAW, 480 eV, dipole correction) relaxed up to 6 Å on each side of the interface, and the same atoms of each slab alone, for up to three pairs of endings. The values are those of the pair with the highest work of separation less the cost of its two cuts, which is the potential's less what the bare slabs gain in DFT. Band edges are those of the unstrained bulk crystals in HSE06, plus any spin–orbit shift from r²SCAN in VASP, lined up by the atoms' potentials in each slab's middle, and followed to the interface along any field there.", "check_against_measurements": {"summary": "The valence offsets were compared with published measurements on 103 pairs, whatever face was measured, and the conduction offsets on 40, many of them derived from measured gaps. They were 0.91 and 0.93 eV off (root mean square). Half of the valence offsets were within 0.38 eV, but 19 missed by over 1 eV, and the worst by 3.9 eV. Sorted afterwards, those with a face that is said to be made neutral by a partly filled plane, or with a warning of a field, did no better than predicting no change, and those with a gap of over 6 eV were about 1.2 eV off. The work and the dipole are unchecked. About a fifth of the library was added after this comparison: most of its magnets, ordered alloys and semimetals, every crystal of over 24 atoms, and those with Pr, Nd or a noble gas.", "properties": {"valence offset": {"bar": "missed, with a mean error in a change of 0.92 eV, against a bar of 0.35 and 1.76 for predicting no change", "least_change_taken_as_resolved": "0.95 eV"}, "conduction offset": {"bar": "missed, with a mean error in a change of 0.70 eV, against a bar of 0.35 and 1.42 for predicting no change", "least_change_taken_as_resolved": "0.95 eV"}}}, "known_limit": "Our DFT code often warns that a k-mesh, which is shifted off Γ, lacks the crystal's symmetry. For 107 bulk crystals with that warning, the HSE06 gaps were within 0.1 eV of VASP's. Its effect on the slabs is untested.", "warnings": ["Nothing tests how far the two crystals would react in time, or whether this interface could be grown. Other faces, endings or oxygen contents can give very different values."], "caution": "Some of these results are doubtful; see the notes after them.", "substrate": {"formula": "NbBO4", "space_group": "I4_1/amd", "lattice_lengths_A": [6.216, 6.216, 5.482], "face": "(110)", "cells_in_the_ending": 1, "outer_planes_before_relaxing": "O₂, NbB at 0.8 Å, O₂ at 1.6 Å, O₂ at 2.2 Å", "on_the_relaxed_bare_face": "each element's outermost atom lies at a depth of 0.0 Å for O, 0.7 Å for B and 1.3 Å for Nb", "hse06_gap_eV": 4.3, "r2scan_rvv10_gap_without_spin_orbit_coupling_eV": 3.18, "spin_orbit_coupling_included": true, "bare_ionisation_energy_eV": 9.15, "bare_electron_affinity_eV": 4.84}, "film": {"formula": "Si", "space_group": "Fd-3m", "lattice_lengths_A": [5.431, 5.431, 5.431], "face": "(100)", "cells_in_the_ending": 1, "outer_planes_before_relaxing": "Si, Si at 1.4 Å, Si at 2.7 Å", "note": "The lattice lengths are the unstrained crystal's, and the bare levels the strained film's.", "hse06_gap_eV": 1.12, "r2scan_rvv10_gap_without_spin_orbit_coupling_eV": 0.72, "spin_orbit_coupling_included": false, "bare_ionisation_energy_eV": 5.17, "bare_electron_affinity_eV": 4.05}, "fit": "5 cells of Si(100) on 3 of NbBO₄(110), with [001] along [001], in 72.3 Å² and 239 atoms; the film is strained by +0.9% and −2.9% in the plane and +0.9% along its normal", "values": {"valence_offset_eV": 3.31, "conduction_offset_eV": 0.12, "work_of_separation_J_per_m2": 1.45, "shortest_distance_across_A": 1.67, "interface_dipole_eV": -0.67, "alignment": "between types I and II, as the two conduction edges are nearly level"}, "standard_errors": {}, "definitions": {"valence_offset_eV": "The film's valence edge less the substrate's.", "conduction_offset_eV": "The film's conduction edge less the substrate's.", "work_of_separation_J_per_m2": "The energy to part the interface into two relaxed slabs, with the film still strained.", "shortest_distance_across_A": "The shortest distance between an atom of the substrate and one of the film.", "interface_dipole_eV": "How far joining raises the film's levels against the substrate's, from where a common vacuum level puts them."}, "search": ["the learned potential PET-MAD, with D3's dispersion, relaxed 32 placings, and has a work of separation of 1.62 J/m² for this one", "NbBO₄ ends, before relaxing and in one cell of its face, in O₂, NbB at 0.8 Å, O₂ at 1.6 Å, O₂ at 2.2 Å", "Si ends, before relaxing and in one cell of its face, in Si, Si at 1.4 Å, Si at 2.7 Å", "the far face of Si, away from the interface, is capped with hydrogen, which the count of atoms includes"], "other_endings": [], "bonding": "shortest distance across 1.67 Å (Si–O, the film's atom first); contacts within 1.17 times their covalent radii and 0.7 Å of both atoms' shortest: Si–O 5.5 per nm² at 1.67–1.72 Å, Si–Nb 2.8 per nm² at 2.64–2.81 Å", "structure": {"cell_A": [[2.901, 4.652, 0.0], [-12.64, 4.652, 0.0], [0.0, 0.0, 56.0]], "symbols": "O O Nb B O O O O Nb B O O O O Nb B O O O O Nb B O O O O Nb B O O O O Nb B O O O O Nb B O O O O Nb B O O O O Nb B O O O O Nb B O O O O Nb B O O O O Nb B O O O O Nb B O O O O Nb B O O O O Nb B O O O O Nb B O O O O Nb B O O O O Nb B O O O O Nb B O O O O Nb B O O O O Nb B O O O O Nb B O O O O Nb B O O O O Nb B O O Si Si Si Si Si Si Si Si Si Si Si Si Si Si Si Si Si H H Si Si Si Si Si Si Si Si Si Si Si Si Si Si Si Si Si H H Si Si Si Si Si Si Si Si Si Si Si Si Si Si Si Si Si H H Si Si Si Si Si Si Si Si Si Si Si Si Si Si Si Si Si H H Si Si Si Si Si Si Si Si Si Si Si Si Si Si Si Si Si H H", "substrate_atoms": 144, "positions_from_the_learned_potential_A": [[-3.56, 5.7, 7.19], [-8.44, 8.26, 7.18], [-10.05, 4.65, 8.16], [-3.42, 6.98, 7.94], [-4.66, 6.71, 8.8], [-7.37, 7.25, 8.82], [-6.27, 5.02, 9.52], [-8.65, 4.28, 9.52], [-6.01, 6.98, 10.28], [-7.46, 4.65, 10.31], [-7.61, 5.87, 11.08], [-7.3, 3.43, 11.08], [-6.99, 8.08, 11.7], [-5.03, 5.88, 11.69], [-6.32, 2.33, 12.48], [-10.05, 4.65, 12.48], [-11.22, 4.25, 13.27], [-3.7, 5.05, 13.27], [-4.84, 7.38, 13.89], [-7.18, 6.58, 13.89], [-7.46, 4.65, 14.68], [-6.01, 6.98, 14.68], [-9.07, 3.55, 15.46], [-5.85, 5.75, 15.46], [-3.26, 5.75, 16.09], [-8.76, 8.21, 16.09], [-10.05, 4.65, 16.88], [-6.32, 2.33, 16.88], [-4.59, 6.58, 17.66], [-7.43, 7.38, 17.66], [-6.29, 5.05, 18.29], [-8.63, 4.25, 18.29], [-6.01, 6.98, 19.07], [-7.46, 4.65, 19.07], [-7.62, 5.87, 19.89], [-7.29, 3.43, 19.85], [-7.0, 8.07, 20.51], [-5.0, 5.87, 20.47], [-6.3, 2.36, 21.23], [-10.08, 4.64, 21.25], [-11.24, 4.23, 22.07], [-3.69, 5.09, 22.08], [-4.81, 7.33, 22.6], [-7.18, 6.56, 22.76], [-7.57, 4.59, 23.37], [-5.93, 6.92, 23.46], [-8.92, 3.42, 24.28], [-5.59, 5.66, 24.18], [-8.74, 5.7, 7.19], [-0.98, 3.6, 7.18], [0.31, 4.65, 8.16], [-8.6, 6.98, 7.94], [-9.84, 6.71, 8.8], [0.09, 2.6, 8.82], [-11.45, 5.02, 9.52], [1.71, 4.28, 9.52], [1.45, 2.33, 10.28], [-0.0, 0.0, 10.31], [-0.15, 1.22, 11.08], [-9.58, 8.08, 11.08], [0.47, 3.43, 11.7], [-10.21, 5.88, 11.69], [-8.6, 6.98, 12.48], [0.31, 4.65, 12.48], [-0.86, 4.25, 13.27], [-8.88, 5.05, 13.27], [-10.02, 7.38, 13.89], [0.28, 1.93, 13.89], [2.9, 4.65, 14.68], [1.45, 2.33, 14.68], [1.29, 3.55, 15.46], [-11.03, 5.75, 15.46], [-8.44, 5.75, 16.09], [-1.3, 3.55, 16.09], [0.31, 4.65, 16.88], [-8.6, 6.98, 16.88], [-9.77, 6.58, 17.66], [0.03, 2.72, 17.66], [-11.47, 5.05, 18.29], [1.73, 4.25, 18.29], [1.45, 2.33, 19.07], [2.9, 4.65, 19.07], [-0.17, 1.22, 19.87], [-9.58, 8.07, 19.88], [0.47, 3.42, 20.52], [-10.22, 5.86, 20.5], [-8.61, 6.96, 21.29], [0.33, 4.65, 21.29], [-0.85, 4.28, 22.09], [-8.94, 5.04, 22.08], [-10.05, 7.31, 22.77], [0.21, 1.91, 22.69], [-9.66, 9.25, 23.46], [1.36, 2.27, 23.51], [1.07, 3.5, 24.28], [-11.21, 5.74, 24.34], [-1.28, 1.04, 7.19], [-6.16, 3.6, 7.18], [-4.87, 4.65, 8.16], [-1.14, 2.32, 7.94], [-2.38, 2.06, 8.8], [-5.09, 2.6, 8.82], [-1.09, 5.02, 9.52], [-3.47, 4.28, 9.52], [-3.73, 2.33, 10.28], [-2.28, 4.65, 10.31], [-2.43, 5.87, 11.08], [-2.12, 3.43, 11.08], [-4.71, 3.43, 11.7], [-2.75, 1.23, 11.69], [-1.14, 2.33, 12.48], [-4.87, 4.65, 12.48], [-6.04, 4.25, 13.27], [1.48, 5.05, 13.27], [-2.56, 2.72, 13.89], [-4.9, 1.93, 13.89], [-2.28, 4.65, 14.68], [-3.73, 2.33, 14.68], [-3.89, 3.55, 15.46], [-0.67, 5.75, 15.46], [-0.98, 1.1, 16.09], [-6.48, 3.55, 16.09], [-4.87, 4.65, 16.88], [-1.14, 2.33, 16.88], [-2.31, 1.93, 17.66], [-5.15, 2.72, 17.66], [-1.11, 5.05, 18.29], [-3.45, 4.25, 18.29], [-3.73, 2.33, 19.07], [-2.28, 4.65, 19.07], [-2.43, 5.88, 19.88], [-2.11, 3.43, 19.88], [-4.67, 3.44, 20.51], [-2.75, 1.22, 20.52], [-1.15, 2.31, 21.27], [-4.86, 4.67, 21.27], [-6.03, 4.27, 22.04], [1.46, 5.04, 22.12], [-2.59, 2.82, 22.78], [-4.96, 2.08, 22.83], [-2.24, 4.75, 23.37], [-3.76, 2.47, 23.54], [-3.85, 3.73, 24.47], [-0.63, 5.89, 24.29], [-3.84, 1.67, 47.44], [-0.23, 4.53, 46.14], [-2.08, 4.06, 44.77], [-2.5, 5.91, 43.4], [-3.55, 1.73, 42.04], [-0.26, 4.52, 40.67], [-2.1, 4.05, 39.3], [-2.5, 5.91, 37.92], [-3.55, 1.73, 36.55], [-0.26, 4.52, 35.18], [-2.1, 4.05, 33.81], [-2.5, 5.91, 32.44], [-3.55, 1.73, 31.07], [-0.29, 4.54, 29.65], [-2.18, 4.01, 28.24], [-2.65, 5.81, 26.75], [-0.45, 5.63, 25.95], [-3.29, 1.76, 48.82], [-2.38, 6.03, 47.66], [-8.32, 4.46, 47.44], [-4.71, 7.32, 46.14], [-6.55, 6.85, 44.77], [-9.87, 4.05, 43.4], [-8.03, 4.52, 42.04], [-4.74, 7.31, 40.67], [-6.58, 6.84, 39.3], [-9.87, 4.05, 37.92], [-8.03, 4.52, 36.55], [-4.74, 7.31, 35.18], [-6.58, 6.84, 33.81], [-9.87, 4.05, 32.44], [-8.03, 4.52, 31.07], [-4.72, 7.3, 29.72], [-6.49, 6.92, 28.28], [-9.88, 4.17, 26.91], [-8.25, 5.43, 25.73], [-7.77, 4.55, 48.82], [-9.76, 4.17, 47.66], [-4.63, 5.39, 47.44], [-3.92, 3.6, 46.14], [-5.76, 3.13, 44.77], [-6.19, 4.98, 43.4], [-4.34, 5.45, 42.04], [-3.95, 3.59, 40.67], [-5.79, 3.12, 39.3], [-6.19, 4.98, 37.92], [-4.34, 5.45, 36.55], [-3.95, 3.59, 35.18], [-5.79, 3.12, 33.81], [-6.19, 4.98, 32.44], [-4.34, 5.45, 31.07], [-4.0, 3.55, 29.65], [-5.86, 3.03, 28.25], [-6.3, 4.94, 27.0], [-4.61, 4.99, 25.35], [-4.08, 5.48, 48.82], [-6.07, 5.1, 47.66], [-0.15, 2.6, 47.44], [-12.08, 5.46, 46.14], [1.61, 4.99, 44.77], [-1.71, 2.19, 43.4], [0.13, 2.66, 42.04], [-12.11, 5.45, 40.67], [1.58, 4.98, 39.3], [-1.71, 2.19, 37.92], [0.13, 2.66, 36.55], [-12.11, 5.45, 35.18], [1.58, 4.98, 33.81], [-1.71, 2.19, 32.44], [0.13, 2.66, 31.07], [-12.09, 5.46, 29.8], [1.67, 5.07, 28.41], [-1.56, 2.18, 26.88], [0.28, 3.41, 25.8], [0.4, 2.69, 48.82], [-1.59, 2.31, 47.66], [-9.11, 8.18, 47.44], [-8.39, 6.39, 46.14], [-10.24, 5.92, 44.77], [-10.66, 7.77, 43.4], [-8.82, 8.24, 42.04], [-8.42, 6.38, 40.67], [-10.27, 5.91, 39.3], [-10.66, 7.77, 37.92], [-8.82, 8.24, 36.55], [-8.42, 6.38, 35.18], [-10.27, 5.91, 33.81], [-10.66, 7.77, 32.44], [-8.82, 8.24, 31.07], [-8.37, 6.39, 29.67], [-10.3, 5.88, 28.44], [-10.53, 7.81, 27.19], [-8.75, 7.85, 25.69], [-8.56, 8.27, 48.82], [-10.54, 7.89, 47.66]], "relaxed_positions_A": [[-3.56, 5.7, 7.19], [-8.44, 8.26, 7.18], [-10.05, 4.65, 8.16], [-3.42, 6.98, 7.94], [-4.66, 6.71, 8.8], [-7.37, 7.25, 8.82], [-6.27, 5.02, 9.52], [-8.65, 4.28, 9.52], [-6.01, 6.98, 10.28], [-7.46, 4.65, 10.31], [-7.61, 5.87, 11.08], [-7.3, 3.43, 11.08], [-6.99, 8.08, 11.7], [-5.03, 5.88, 11.69], [-6.32, 2.33, 12.48], [-10.05, 4.65, 12.48], [-11.22, 4.25, 13.27], [-3.7, 5.05, 13.27], [-4.84, 7.38, 13.89], [-7.18, 6.58, 13.89], [-7.46, 4.65, 14.68], [-6.01, 6.98, 14.68], [-9.07, 3.55, 15.46], [-5.85, 5.75, 15.46], [-3.26, 5.75, 16.09], [-8.76, 8.21, 16.09], [-10.05, 4.65, 16.88], [-6.32, 2.33, 16.88], [-4.59, 6.58, 17.66], [-7.43, 7.38, 17.66], [-6.29, 5.05, 18.29], [-8.63, 4.25, 18.29], [-6.01, 6.98, 19.07], [-7.46, 4.65, 19.07], [-7.62, 5.87, 19.88], [-7.3, 3.43, 19.84], [-7.0, 8.07, 20.51], [-5.01, 5.87, 20.46], [-6.31, 2.35, 21.24], [-10.08, 4.64, 21.25], [-11.24, 4.23, 22.06], [-3.69, 5.11, 22.08], [-4.82, 7.34, 22.6], [-7.21, 6.56, 22.77], [-7.57, 4.58, 23.37], [-5.95, 6.92, 23.47], [-8.9, 3.41, 24.31], [-5.64, 5.65, 24.18], [-8.74, 5.7, 7.19], [-0.98, 3.6, 7.18], [0.31, 4.65, 8.16], [-8.6, 6.98, 7.94], [-9.84, 6.71, 8.8], [0.09, 2.6, 8.82], [-11.45, 5.02, 9.52], [1.71, 4.28, 9.52], [1.45, 2.33, 10.28], [-0.0, 0.0, 10.31], [-0.15, 1.22, 11.08], [-9.58, 8.08, 11.08], [0.47, 3.43, 11.7], [-10.21, 5.88, 11.69], [-8.6, 6.98, 12.48], [0.31, 4.65, 12.48], [-0.86, 4.25, 13.27], [-8.88, 5.05, 13.27], [-10.02, 7.38, 13.89], [0.28, 1.93, 13.89], [2.9, 4.65, 14.68], [1.45, 2.33, 14.68], [1.29, 3.55, 15.46], [-11.03, 5.75, 15.46], [-8.44, 5.75, 16.09], [-1.3, 3.55, 16.09], [0.31, 4.65, 16.88], [-8.6, 6.98, 16.88], [-9.77, 6.58, 17.66], [0.03, 2.72, 17.66], [-11.47, 5.05, 18.29], [1.73, 4.25, 18.29], [1.45, 2.33, 19.07], [2.9, 4.65, 19.07], [-0.16, 1.22, 19.86], [-9.58, 8.07, 19.87], [0.48, 3.42, 20.51], [-10.22, 5.87, 20.5], [-8.62, 6.96, 21.29], [0.33, 4.65, 21.29], [-0.84, 4.26, 22.08], [-8.95, 5.04, 22.08], [-10.04, 7.32, 22.8], [0.22, 1.91, 22.7], [-9.65, 9.26, 23.47], [1.38, 2.27, 23.54], [1.07, 3.5, 24.32], [-11.2, 5.73, 24.36], [-1.28, 1.04, 7.19], [-6.16, 3.6, 7.18], [-4.87, 4.65, 8.16], [-1.14, 2.32, 7.94], [-2.38, 2.06, 8.8], [-5.09, 2.6, 8.82], [-1.09, 5.02, 9.52], [-3.47, 4.28, 9.52], [-3.73, 2.33, 10.28], [-2.28, 4.65, 10.31], [-2.43, 5.87, 11.08], [-2.12, 3.43, 11.08], [-4.71, 3.43, 11.7], [-2.75, 1.23, 11.69], [-1.14, 2.33, 12.48], [-4.87, 4.65, 12.48], [-6.04, 4.25, 13.27], [1.48, 5.05, 13.27], [-2.56, 2.72, 13.89], [-4.9, 1.93, 13.89], [-2.28, 4.65, 14.68], [-3.73, 2.33, 14.68], [-3.89, 3.55, 15.46], [-0.67, 5.75, 15.46], [-0.98, 1.1, 16.09], [-6.48, 3.55, 16.09], [-4.87, 4.65, 16.88], [-1.14, 2.33, 16.88], [-2.31, 1.93, 17.66], [-5.15, 2.72, 17.66], [-1.11, 5.05, 18.29], [-3.45, 4.25, 18.29], [-3.73, 2.33, 19.07], [-2.28, 4.65, 19.07], [-2.43, 5.88, 19.86], [-2.12, 3.43, 19.86], [-4.67, 3.43, 20.5], [-2.75, 1.23, 20.52], [-1.14, 2.31, 21.28], [-4.85, 4.67, 21.28], [-6.02, 4.26, 22.05], [1.45, 5.06, 22.12], [-2.58, 2.84, 22.8], [-4.95, 2.06, 22.82], [-2.21, 4.75, 23.41], [-3.76, 2.49, 23.55], [-3.89, 3.72, 24.47], [-0.62, 5.9, 24.29], [-3.82, 1.67, 47.46], [-0.21, 4.53, 46.15], [-2.05, 4.06, 44.78], [-2.47, 5.91, 43.42], [-3.53, 1.73, 42.05], [-0.24, 4.52, 40.68], [-2.08, 4.05, 39.31], [-2.47, 5.91, 37.94], [-3.53, 1.73, 36.57], [-0.24, 4.52, 35.2], [-2.08, 4.05, 33.83], [-2.47, 5.91, 32.46], [-3.53, 1.73, 31.09], [-0.27, 4.54, 29.66], [-2.16, 4.01, 28.25], [-2.66, 5.81, 26.76], [-0.48, 5.63, 25.96], [-3.27, 1.76, 48.83], [-2.36, 6.03, 47.67], [-8.29, 4.46, 47.46], [-4.68, 7.32, 46.15], [-6.53, 6.85, 44.78], [-9.85, 4.05, 43.42], [-8.01, 4.52, 42.05], [-4.71, 7.31, 40.68], [-6.56, 6.84, 39.31], [-9.85, 4.05, 37.94], [-8.01, 4.52, 36.57], [-4.71, 7.31, 35.2], [-6.56, 6.84, 33.83], [-9.85, 4.05, 32.46], [-8.01, 4.52, 31.09], [-4.71, 7.3, 29.75], [-6.47, 6.93, 28.3], [-9.86, 4.16, 26.92], [-8.24, 5.45, 25.77], [-7.74, 4.55, 48.83], [-9.73, 4.17, 47.67], [-4.61, 5.39, 47.46], [-3.89, 3.6, 46.15], [-5.74, 3.13, 44.78], [-6.16, 4.98, 43.42], [-4.32, 5.45, 42.05], [-3.92, 3.59, 40.68], [-5.77, 3.12, 39.31], [-6.16, 4.98, 37.94], [-4.32, 5.45, 36.57], [-3.92, 3.59, 35.2], [-5.77, 3.12, 33.83], [-6.16, 4.98, 32.46], [-4.32, 5.45, 31.09], [-3.97, 3.54, 29.66], [-5.85, 3.02, 28.27], [-6.28, 4.95, 27.02], [-4.63, 4.99, 25.34], [-4.06, 5.48, 48.83], [-6.04, 5.1, 47.67], [-0.13, 2.6, 47.46], [-12.06, 5.46, 46.15], [1.64, 4.99, 44.78], [-1.69, 2.19, 43.42], [0.16, 2.66, 42.05], [-12.09, 5.45, 40.68], [1.61, 4.98, 39.31], [-1.69, 2.19, 37.94], [0.16, 2.66, 36.57], [-12.09, 5.45, 35.2], [1.61, 4.98, 33.83], [-1.69, 2.19, 32.46], [0.16, 2.66, 31.09], [-12.08, 5.46, 29.82], [1.69, 5.07, 28.41], [-1.55, 2.18, 26.86], [0.31, 3.4, 25.86], [0.42, 2.69, 48.83], [-1.57, 2.31, 47.67], [-9.08, 8.18, 47.46], [-8.37, 6.39, 46.15], [-10.22, 5.92, 44.78], [-10.64, 7.78, 43.42], [-8.79, 8.24, 42.05], [-8.4, 6.38, 40.68], [-10.24, 5.91, 39.31], [-10.64, 7.77, 37.94], [-8.79, 8.24, 36.57], [-8.4, 6.38, 35.2], [-10.24, 5.91, 33.83], [-10.64, 7.77, 32.46], [-8.79, 8.24, 31.09], [-8.35, 6.39, 29.69], [-10.27, 5.86, 28.46], [-10.5, 7.79, 27.23], [-8.72, 7.85, 25.71], [-8.53, 8.27, 48.83], [-10.52, 7.89, 47.67]], "largest_force_eV_per_A": 0.091}, "notes_on_the_results": {"warnings": ["The joined cell has next to no gap in r²SCAN, so the offsets depend on how the states there are filled."]}, "run_times": ["structure search with the learned potential PET-MAD and D3 (239 atoms): 828 s on 16 vCPUs (AMD EPYC).", "r²SCAN+rVV10 potentials and edges of a bulk crystal in our DFT code, 2 runs (2 to 12 atoms): 5 to 6 s each on 16 vCPUs (AMD EPYC, Intel Xeon).", "HSE06 band edges of a bulk crystal in our DFT code, 2 runs (2 to 12 atoms): 6 to 11 s each on 16 vCPUs (AMD EPYC, Intel Xeon).", "r²SCAN+rVV10 relaxation of a slab in our DFT code, 3 runs (95 to 239 atoms): 115 to 1,396 s each on 16 vCPUs (AMD EPYC, Intel Xeon).", "r²SCAN+rVV10 single point of a slab in our DFT code, 3 runs (95 to 239 atoms): 31 to 176 s each on 16 vCPUs (AMD EPYC)."]}